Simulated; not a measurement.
{"material": "amorphous As₃₉Ge₇Si₆S₄₈", "family": "chalcogenide glasses", "design": {"Ge": 7, "As": 39, "Sb": 0, "Si": 6, "Ga": 0, "chalcogens": {"S": 100}}, "nominal_atomic_percent": {"As": 39, "Ge": 7, "Si": 6, "S": 48.0}, "method": "One small cell of this glass, which a learned potential quenched from the melt. r²SCAN-D3 in the DFT code relaxed the atoms without spin, in a cell whose volume the potential had set, and HSE06 was run on the result. A gap lies between a cell's highest filled and lowest empty levels at Γ. The gap without tail states leaves about four orbitals per hundred atoms out of each band. The formation energy is from the elements' crystals, with no correction. The quench is many orders of magnitude faster than any real melt's, and the glass has no hydrogen or pores, so a deposited film may be denser or lighter. This composition may crystallise or unmix when it is really melted. In tests r²SCAN-D3 lowered the potential's resting cells by 20 to 75 meV/atom, so the potential's structures are approximate.", "check_against_measurements": "None of these values has been checked against measurements.", "atoms_in_the_cell": {"As": 32, "Ge": 6, "S": 39, "Si": 5}, "shows_crystalline_order": false, "formation_energy_ev_per_atom": -0.172, "r2scan_gap_ev": 0.992, "r2scan_gap_without_tail_states_ev": 1.954, "hse06_gap_ev": 1.487, "hse06_gap_without_tail_states_ev": 2.469, "relaxation": {"converged": true, "steps": 39, "energy_change_ev": -2.273, "largest_force_left_ev_per_angstrom": 0.035}, "structure_from_the_learned_potential": {"cubic_cell_side_angstrom": 13.22, "positions_angstrom": {"As": [[11.658, 10.289, 10.718], [0.246, 11.189, 6.528], [9.781, 5.435, 1.988], [11.936, 11.092, 1.345], [11.575, 0.944, 6.767], [8.557, 11.256, 13.178], [11.227, 4.898, 11.695], [10.373, 3.619, 0.384], [0.158, 8.838, 7.426], [9.056, 6.841, 5.309], [9.927, 3.707, 9.908], [1.519, 2.48, 6.518], [3.034, 7.259, 9.119], [7.916, 11.814, 10.806], [1.905, 10.443, 0.616], [11.326, 6.735, 8.919], [10.622, 0.511, 12.115], [1.684, 9.803, 11.378], [10.598, 9.856, 12.875], [0.364, 11.86, 11.023], [6.413, 9.083, 9.319], [13.165, 3.32, 11.752], [11.849, 4.901, 7.326], [9.431, 4.78, 6.637], [5.061, 4.915, 12.946], [0.481, 12.444, 0.197], [0.005, 5.674, 5.376], [12.585, 2.682, 0.895], [9.026, 5.793, 8.889], [2.173, 4.94, 6.513], [5.879, 10.291, 4.341], [8.668, 2.004, 12.809]], "Ge": [[5.769, 6.411, 6.843], [4.593, 11.567, 9.046], [4.73, 5.721, 10.01], [2.265, 4.255, 1.554], [7.258, 5.96, 3.882], [8.268, 10.642, 3.848]], "S": [[3.02, 3.585, 3.56], [0.188, 9.395, 1.628], [5.96, 4.807, 8.387], [5.514, 5.202, 5.004], [3.898, 4.027, 11.182], [9.446, 9.087, 2.65], [11.779, 0.193, 4.63], [8.03, 3.161, 10.99], [12.066, 12.191, 7.884], [2.724, 0.018, 3.254], [11.122, 8.535, 7.549], [3.618, 1.637, 6.358], [9.311, 0.872, 6.59], [6.322, 7.599, 2.643], [7.519, 7.845, 6.643], [5.894, 6.653, 11.663], [1.477, 1.856, 8.722], [5.252, 11.023, 2.276], [4.892, 10.156, 10.737], [8.488, 9.801, 9.923], [13.051, 8.53, 11.192], [5.578, 12.378, 5.219], [12.087, 1.603, 10.748], [9.506, 10.74, 5.715], [5.588, 1.381, 2.448], [4.772, 0.522, 9.509], [8.742, 6.571, 0.327], [6.141, 10.685, 7.737], [2.767, 2.308, 0.543], [8.031, 4.228, 2.75], [0.41, 7.903, 5.387], [9.798, 12.876, 10.199], [7.131, 9.482, 13.198], [0.078, 4.662, 1.721], [3.336, 6.022, 0.718], [8.664, 12.776, 3.22], [1.635, 5.51, 8.62], [3.965, 7.726, 7.1], [2.619, 11.745, 7.971]], "Si": [[3.501, 1.824, 2.467], [9.793, 12.737, 5.027], [3.123, 0.63, 8.159], [4.811, 12.814, 3.307], [7.958, 8.202, 1.417]]}}, "structure_relaxed_by_dft": {"cubic_cell_side_angstrom": 13.22, "positions_angstrom": {"As": [[12.017, 9.099, 11.125], [12.128, 10.914, 5.497], [9.817, 5.2, 2.958], [12.547, 11.454, 1.058], [11.918, 1.056, 6.875], [9.017, 11.024, 13.186], [11.069, 4.604, 11.552], [10.106, 3.3, 0.201], [12.859, 8.783, 6.668], [9.287, 6.671, 5.009], [9.969, 3.538, 9.627], [1.625, 2.749, 6.467], [2.542, 7.657, 8.997], [8.366, 11.358, 10.78], [2.447, 10.388, 0.552], [11.377, 6.542, 8.762], [10.988, 0.137, 11.747], [2.096, 8.831, 11.759], [11.121, 9.744, 0.079], [0.714, 10.591, 10.623], [6.425, 9.155, 8.988], [13.087, 3.066, 11.546], [11.712, 4.722, 7.083], [9.312, 4.66, 6.447], [4.654, 5.132, 12.932], [1.043, 12.082, 12.587], [13.042, 5.429, 5.147], [12.426, 2.433, 0.651], [9.018, 5.68, 8.731], [1.996, 5.264, 6.376], [5.742, 10.365, 4.644], [8.911, 1.459, 12.245]], "Ge": [[5.45, 6.783, 6.94], [4.703, 11.965, 9.32], [4.241, 6.233, 10.109], [1.962, 4.305, 1.475], [7.148, 6.028, 4.07], [8.212, 10.843, 4.303]], "S": [[2.593, 3.505, 3.485], [0.759, 9.926, 1.983], [5.455, 5.247, 8.523], [5.288, 5.494, 5.145], [3.399, 4.467, 11.159], [9.535, 9.587, 3.038], [11.608, 0.746, 4.629], [8.099, 2.705, 10.597], [12.629, 12.072, 7.32], [2.524, 13.162, 2.948], [10.841, 8.4, 7.562], [3.754, 1.971, 6.245], [9.613, 1.05, 7.159], [6.474, 7.698, 2.698], [7.242, 8.102, 6.995], [5.442, 6.963, 11.866], [1.745, 2.322, 8.691], [5.401, 11.022, 2.474], [4.703, 10.704, 11.033], [8.481, 9.27, 9.97], [0.227, 7.585, 12.084], [5.093, 12.413, 5.34], [12.414, 1.239, 10.394], [9.781, 11.106, 6.053], [5.373, 1.429, 2.517], [5.05, 0.984, 9.443], [9.671, 6.746, 1.277], [6.346, 11.152, 7.973], [2.7, 2.471, 0.389], [7.752, 4.244, 2.886], [12.832, 7.627, 4.694], [10.458, 11.946, 10.081], [7.608, 9.254, 0.075], [13.0, 4.575, 1.242], [2.992, 6.182, 0.963], [8.344, 13.079, 3.789], [1.416, 5.685, 8.496], [3.682, 8.178, 7.127], [2.814, 12.205, 8.124]], "Si": [[3.29, 1.835, 2.347], [9.745, 0.008, 5.335], [3.374, 1.038, 8.15], [4.616, 12.819, 3.313], [8.311, 8.296, 1.814]]}}, "run_times": ["a learned potential's quench at 0.5 K/ps in LAMMPS, 4 melts to a run, 4 runs (400 atoms): 5,523 to 6,563 s each on 4 vCPUs (AMD EPYC).", "a learned potential's quench of 6 small cells in LAMMPS (82 atoms): 265 s on 4 vCPUs (AMD EPYC).", "r²SCAN-D3 relaxation, 6 runs (81 to 83 atoms): 211 to 377 s each on 16 vCPUs (Intel Xeon).", "r²SCAN-D3 single point, 6 runs (81 to 83 atoms): 10 to 21 s each on 16 vCPUs (Intel Xeon).", "HSE06 single point, 6 runs (81 to 83 atoms): 28 to 64 s each on 16 vCPUs (Intel Xeon)."]}